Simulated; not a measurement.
{"formula": "CsAcMnSe3", "space_group": "Cmcm", "property": "Bader charges", "method": {"name": "r²SCAN+rVV10, with Bader's analysis of the density", "program": "our DFT code", "known_error": "In our tests on over 100 crystals, our DFT code's and VASP's mean charges of an element differed by 0.01 e in the median, and by about 0.3 e at most, in perchlorates, where our DFT code's match a calculation with all the electrons."}, "notes": ["A Bader charge is not an oxidation state: in a salt it's usually smaller, and in an alloy it also counts how the atoms share the space.", "Our own script averages the atoms' charges, and gives any maximum of the density on a bond between two like atoms of a non-metal or metalloid to those atoms.", "The values leave out spin–orbit coupling.", "The remaining notes are on the crystal's structure and ground state.", "Without a U, the gap in r²SCAN+rVV10 of a compound with moments on an open d shell can be several times too narrow.", "r²SCAN+rVV10 can choose the wrong magnetic order, or give one to a crystal that really has none."], "structure": {"cell": {"a": 4.476, "b": 15.474, "c": 11.976}, "sites": [["Cs", "4c", 0, 0.2606, 0.25], ["Mn", "4c", 0, 0.5409, 0.25], ["Ac", "4a", 0, 0, 0], ["Se", "4c", 0, 0.9491, 0.25], ["Se", "8f", 0, 0.3738, 0.573]], "relaxed_in": "r²SCAN+rVV10", "starting_structure": "a guess, made by putting other elements into another crystal's structure, and relaxing or resizing it with learned potentials"}, "values": {"mean_charges_e": {"Cs": 0.81, "Mn": 1.03, "Ac": 1.99, "Se": -1.28}, "mean_basin_volumes_Å3": {"Cs": 40.0, "Mn": 15.4, "Ac": 25.7, "Se": 42.0}}, "ground_state": {"method": "r²SCAN+rVV10", "program": "our DFT code", "energy_above_hull_meV_per_atom": 44, "magnetic_order": "antiferromagnetic"}, "run_times": {"this_property": ["Our DFT code, r²SCAN+rVV10 single point with Bader charges (24 atoms, 48 k-points, spin-polarised): 2.1 min on 16 vCPUs (Intel Xeon)."]}}